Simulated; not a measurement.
{"property": "structure and energy of a dislocation's core", "host": "ZnTe", "host_structure": "zinc-blende", "dislocation": "perfect screw dislocation", "burgers_vector": "1/2⟨110⟩, 4.32 Å long", "line": "⟨110⟩", "form": "another bonding, which relaxed from the start 'glide set, reconstructed with a double period'", "series": "The perfect screw dislocation by host and by form, and the dislocations of ZnTe.", "cell": "A periodic cell of 288 atoms, 8.6 Å long along the line, has two straight dislocations of opposite sign. Each lies 21 Å from the nearest other, and the cell was strained to cancel its mean stress, except along the line. They were begun undissociated, and the cell is too small for widely split partials.", "method": "Plane-wave PAW DFT, at 0 K, with no vibrations or spin–orbit coupling. Every run has a cutoff of 330 eV (the middle of its fade, and below the program's default for many elements), with the DFT code's larger frozen core for Te, and Gaussian smearing of 0.01 eV. r²SCAN relaxed the structures, at its own lattice. The values in HSE06 and a dielectric-dependent r²SCAN hybrid (12.7% exact exchange, which is 1/ε∞ in r²SCAN) are single points on those. Each supercell's energy follows the DFT code's search for lower electronic states, magnetic ones included. Forces are under 0.005 eV/Å on a 1×1×2 k-mesh that is shifted by a quarter step. The final energies and bands are on Γ-centred meshes, of 1×1×6 in r²SCAN, and 1×1×4 in HSE06 and the dielectric-dependent r²SCAN hybrid.", "search": "Classical potentials, fitted to other crystals of this sort or to this one, relaxed 7580 starts from elasticity, some after heating. DFT relaxed 2 of their low or well-known forms. The learned potential PET-MAD then relaxed 320 random leaps from the lowest, and DFT relaxed 2 of its other forms. Only neutral, stoichiometric cells of this period were tried.", "definition": "Energies are for each Å of one dislocation, as the mean of the two. The excess is over the same atoms in the perfect crystal, and depends on this cell. The core's energy is that less the array's anisotropic elastic energy, such that a lone dipole of width d along x has 2 E_core + 2 K ln(d/b). So it depends on the choice of b as the core's radius. The excess volume is the cell's over the crystal's for the same atoms, at the crystal's length along the line. Forms are compared by the core's energy, with r²SCAN's elastic energies in every method.", "known_errors": "This kind of calculation missed its check against measurements. Only 4 of 11 HSE06 level depths were within a factor of 1.5 (median error 61%), and those of partials in CdTe, ZnSe and GaN, which charge each other in these cells, were 680–850% too deep. r²SCAN matched 9 of 11 imaged forms, no better than guessing, missing AlN's edge and GaN's mixed core. Two spacings in CdTe were 1% and 11% too wide. Energies and bond lengths are unchecked. For the lowest forms of 12 partials and Lomer dislocations, a cell with 1.8 times the atoms changed the core's energy by 0.005 eV/Å (2%) on average, and the array's HSE06 gap by 0.05 eV (5%). Split and metallic cores can change several times as much. In 19 random cases, twice as many leaps from another seed found a lower form twice, by up to 0.015 eV/Å (4%), and once missed the first search's, by 0.07 eV/Å (12%). In 58 tests of r²SCAN, PBEsol and RPBE on small cells, these settings gave forces within 0.5% of those at 600 eV with the default cores.", "excess_energy_eV_per_ang": {"r²SCAN": 0.52, "HSE06": 0.5, "dielectric-dependent r²SCAN hybrid": 0.531}, "agreement": "They span 0.031 eV/Å, or 6% of their mean size.", "in_r²SCAN": {"core_energy_eV_per_ang": 0.279, "elastic_energy_eV_per_ang": 0.242, "prefactor_K_eV_per_ang": 0.218, "excess_volume_ang3_per_ang": 2.9, "crystal": {"lattice_ang": {"a": 6.115}, "stiffness_GPa": {"C11": 72, "C12": 39, "C44": 34}}}, "forms": {"energy_over_r²SCAN's_lowest_form_eV_per_ang": {"another bonding, which relaxed from the start 'glide set, reconstructed with a double period'": {"r²SCAN": 0.0, "HSE06": 0.0, "dielectric-dependent r²SCAN hybrid": 0.0}, "shuffle set, in the middle of a six-membered ring (rings as seen along the line)": {"r²SCAN": 0.01, "HSE06": 0.011, "dielectric-dependent r²SCAN hybrid": 0.011}}, "agreement": "No method puts another form more than 0.005 eV/Å below r²SCAN's lowest."}, "Kohn_Sham_levels": {"about": "In eV above the perfect crystal's valence edge, as the potential at the atoms farthest from the cores places it, and at the mesh's k-points. They include the shifts from the array's strain. Where has_gap is false, bands overlap or are partly filled. bands has up to four filled and four empty ones that reach into the gap (in a magnetic cell each is one spin's), each as its lowest and highest level, its filling, and at its end nearest mid-gap its shares within 2.3 bonds of each core (where an even spread gives 0.11).", "r²SCAN": {"crystal's_gap": 1.8, "highest_filled_level": 0.12, "lowest_empty_level": 1.68, "has_gap": true}, "HSE06": {"crystal's_gap": 2.24, "highest_filled_level": 0.13, "lowest_empty_level": 2.12, "has_gap": true, "bands": [[-0.26, 0.06, 1.0, 0.18, 0.18], [-0.19, 0.1, 1.0, 0.2, 0.2], [-0.19, 0.13, 1.0, 0.11, 0.11], [2.12, 2.9, 0.0, 0.14, 0.14]]}, "dielectric-dependent r²SCAN hybrid": {"crystal's_gap": 2.5, "highest_filled_level": 0.13, "lowest_empty_level": 2.37, "has_gap": true}}, "structure_in_r²SCAN": {"about": "z is along the line, and y normal to {111}. The atoms nearest to a core are given as element, x, y and z in Å from its middle, and Löwdin charge in e (less the cell's mean). Atoms count as bonded within 1.2 times the crystal's bond, and like ones that share no unlike neighbour within 1.22 times their covalent radii's sum and 1.4 bonds (1.5 if both lack a neighbour).", "cell_ang": [[22.98, -21.19, 2.16], [22.22, 21.19, -2.16], [0.0, 0.0, 8.65]], "one of the two cores": {"period_ang": 4.32, "in_8.65_ang_of_line": {"rings_of_3_4_5_or_7_atoms": {}, "atoms_without_their_four_usual_neighbours": {"Te bonded to 3 Zn": 2, "Zn bonded to 3 Te": 2}}, "shortest_and_longest_bonds_ang": {"Zn–Te": [2.5, 2.8]}, "least_and_greatest_bond_angle_deg": [86, 134], "least_and_greatest_Voronoi_volume_percent_over_the_crystal's": [-2.1, 12.8], "atoms": ["Te 0.77 -0.73 7.33 -1.04", "Te 0.77 -0.73 3.01 -1.04", "Zn -1.18 0.46 4.01 1.01", "Zn -1.18 0.46 8.33 1.01", "Zn 2.95 0.08 8.56 1.04", "Zn 2.95 0.08 4.23 1.04", "Te -1.00 3.02 3.62 -1.07", "Te -1.00 3.02 7.94 -1.07", "Zn 0.63 -3.33 7.61 1.05", "Zn 0.63 -3.33 3.28 1.05", "Te -3.45 -0.65 4.48 -1.04", "Te -3.45 -0.65 0.16 -1.04", "Te 2.82 2.71 0.70 -1.04", "Te 2.82 2.71 5.03 -1.04", "Zn 1.57 3.69 7.30 1.04", "Zn 1.57 3.69 2.98 1.04", "Te 4.34 -0.79 6.29 -1.03", "Te 4.34 -0.79 1.97 -1.03", "Zn -2.31 3.86 1.48 1.05", "Zn -2.31 3.86 5.81 1.05", "Te -1.90 -4.16 2.82 -1.04", "Te -1.90 -4.16 7.14 -1.04", "Zn -3.21 -3.32 4.91 1.04", "Zn -3.21 -3.32 0.58 1.04", "Te 1.87 -4.27 5.48 -1.05", "Te 1.87 -4.27 1.15 -1.05", "Zn -4.70 0.30 2.27 1.05", "Zn -4.70 0.30 6.59 1.05"]}}, "run_times": ["r²SCAN relaxations of a clean dipole's atoms and cell, in the DFT code (288 atoms): 55 s on one H100.", "r²SCAN single point of a clean dipole, with a search for lower electronic states, in the DFT code (288 atoms): 28 s on one H200.", "HSE06 single point of a clean dipole, with a search for lower electronic states, in the DFT code (288 atoms): 50 s on one H200.", "dielectric-dependent r²SCAN hybrid single point of a clean dipole, with a search for lower electronic states, in the DFT code (288 atoms): 71 s on one H200.", "a search for other forms of the cores, with the learned potential PET-MAD, 2 runs (288 atoms): 330 to 765 s each on 16 vCPUs (AMD EPYC, Intel Xeon).", "r²SCAN single point of the perfect supercell, with a search for lower electronic states, in the DFT code (288 atoms): 27 s on one H200.", "HSE06 single point of the perfect supercell, with a search for lower electronic states, in the DFT code (288 atoms): 41 s on one H200.", "dielectric-dependent r²SCAN hybrid single point of the perfect supercell, with a search for lower electronic states, in the DFT code (288 atoms): 61 s on one H200.", "r²SCAN relaxations of a clean dipole's atoms and cell, in the DFT code, 2 runs (288 atoms): 43 to 49 s each on one H200."]}